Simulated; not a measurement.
{"formula": "Gd2SnAt2", "space_group": "P-3m1", "property": "band gap", "method": {"name": "HSE06, without phonons or spin–orbit coupling", "program": "dft", "known_error": "In our tests on 27 semiconductors to which it gave under 1 eV, HSE06 missed the measured gap by 0.2 eV on average."}, "notes": ["Whether the gap is direct is judged in the zone of the magnetic cell, which is twice as large as the crystal's primitive cell and folds its bands.", "HSE06 with spin–orbit coupling isn't set up here for magnets.", "Spin–orbit coupling, which is left out, may change this gap.", "The remaining notes are on the crystal's structure and ground state.", "Nearly all the compounds of At from which the hull is built are copies of like elements' compounds, so a missing competing phase is likelier than usual.", "Spin–orbit coupling, left out unless a result names it, is strong in At. In our r²SCAN tests it raised four astatides' formation energies by 0.2 eV per At atom, lowered KAtF₄'s by as much, and narrowed the astatides' gaps by up to 0.9 eV.", "r²SCAN+rVV10 can choose the wrong magnetic order, or give one to a crystal that really has none."], "structure": {"cell": {"a": 4.437, "c": 10.978}, "sites": [["Gd", "2d", "1/3", "2/3", 0.1544], ["Sn", "1a", 0, 0, 0], ["At", "2d", "1/3", "2/3", 0.6587]], "relaxed_in": "r²SCAN+rVV10", "starting_structure": "a guess, made by putting other elements into another crystal's structure, with its cell estimated from like compounds, by learned potentials and a fit to DFT's volumes"}, "values": {"band_gap_eV": 0.26, "gap_type": "indirect", "least_direct_gap_eV": 0.29, "band_gap_with_spin_orbit_eV": null}, "ground_state": {"method": "r²SCAN+rVV10", "program": "dft", "energy_above_hull_meV_per_atom": 0, "band_gap_eV": 0.18, "band_gap_with_spin_orbit_eV": 0.0, "magnetic_order": "antiferromagnetic"}, "run_times": {"this_property": ["HSE06 single point with band energies, 4 runs (10 atoms, 30 k-points, spin-polarised): from 2.6 min to 4.8 min (both of those: bands at 9 k-points) on 16 vCPUs (Intel Xeon), summing to 14 min.", "PBEsol+U single point, 2 runs (10 atoms, 8 k-points, spin-polarised): 15 to 35 s each on 4 vCPUs (Intel Xeon).", "PBEsol+U search for the lowest filling of the orbitals (10 atoms, 8 k-points, spin-polarised, light settings): 74 s on 4 vCPUs (Intel Xeon).", "Together these used 3.9 vCPU-hours."]}}